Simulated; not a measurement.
{"series": "Reactions with HI in the gas: protolysis, by its H–I, at a precursor's Br", "what_changes": "the precursor, which may be a fragment of one or the product of its earlier exchanges, and may never have been made", "about": "These values are gathered from the members' own records, and the series may have further members that aren't given here. A pair of members is compared in the methods that have both. The methods disagree on it if two put it in opposite orders, each by more than any stated margin, and it's otherwise too close to tell if one is within that margin. Signs are counted likewise. A percentage is null where the mean size is within the margin. Agreement between methods doesn't show that they're right.", "quantities": [{"quantity": "the reaction's enthalpy at 298 K, in kJ/mol", "methods_and_checks": ["Single points in def2-TZVPD in PySCF, on ωB97X-D3(BJ) structures (or in a few cases ωB97X-V's) that the learned potential OrbMol-v2 proposed, with harmonic thermal terms. Each is one reaction of free molecules in the gas, which was listed by rule, and the pair may react faster in another way. Against measurements on small molecules, ωB97M-V missed three of our five marks. Its reaction enthalpies are off by 7 kJ/mol on average (8%) in 27 cases with no transition metal, which passed, and by 20 (24%) in 14 with one, which missed. Its 16 rates of abstraction are off threefold on average, which passed. Its 12 other rates are off twentyfold, and their changes between like cases by 106%, which missed. The worst are its only two of transition metals: Ti(NMe2)4 with NH3 is ten million times too slow, for no known reason, and Fe(CO)4 with H2, which changes spin, 20,000 times too fast. Its 20 activation energies are off by 7 kJ/mol (42%), which missed. In that order CCSD(T), which lacks that Ti case, is off by 6%, 16%, elevenfold, eightfold and 21%. Four more cases have no calculated rate. Nearly all the rates are of silanes and germanes, and none is of Mo, W, Ru, Rh or Ir, nor of an exchange between centres, a silylation, an addition to an oxo or a transfer of O."], "members": [{"member": "BBr2I + HI → BBrI2 + HBr", "ωB97M-V": 16.8, "PW6B95-D3(BJ)": 14.0, "PBE0-D3(BJ)": 13.4, "r²SCAN-D4": 15.2}, {"member": "BBr3 + HI → BBr2I + HBr", "ωB97M-V": 17.3, "PW6B95-D3(BJ)": 14.9, "PBE0-D3(BJ)": 14.1, "r²SCAN-D4": 15.8}, {"member": "BBrI2 + HI → BI3 + HBr", "ωB97M-V": 16.2, "PW6B95-D3(BJ)": 13.2, "PBE0-D3(BJ)": 12.6, "r²SCAN-D4": 14.6}, {"member": "MoBr4 + HI → MoBr3I + HBr (MoBr4 as a triplet) (MoBr3I as a triplet)", "ωB97M-V": 2.1, "PW6B95-D3(BJ)": -2.5, "PBE0-D3(BJ)": -2.4, "r²SCAN-D4": -0.2}, {"member": "MoO2Br2 + HI → MoO2BrI + HBr", "ωB97M-V": 5.8, "PW6B95-D3(BJ)": 2.4, "PBE0-D3(BJ)": 2.2, "r²SCAN-D4": 4.6}, {"member": "MoO2BrI + HI → MoO2I2 + HBr", "ωB97M-V": 5.8, "PW6B95-D3(BJ)": 2.2, "PBE0-D3(BJ)": 2.1, "r²SCAN-D4": 4.6}, {"member": "NbBr5 + HI → NbBr4I + HBr", "ωB97M-V": 9.2, "PW6B95-D3(BJ)": 4.5, "PBE0-D3(BJ)": 5.0, "r²SCAN-D4": 9.1}, {"member": "ScBr2I + HI → ScBrI2 + HBr", "note": "Its own record has doubts.", "ωB97M-V": 13.7, "PBE0-D3(BJ)": 10.2, "r²SCAN-D4": 11.9}, {"member": "ScBr3 + HI → ScBr2I + HBr", "ωB97M-V": 13.6, "PW6B95-D3(BJ)": 11.3, "PBE0-D3(BJ)": 10.2, "r²SCAN-D4": 11.9}, {"member": "SiBr2I2 + HI → SiBrI3 + HBr", "ωB97M-V": 11.4, "PW6B95-D3(BJ)": 7.8, "PBE0-D3(BJ)": 6.9, "r²SCAN-D4": 10.4}, {"member": "SiBr3I + HI → SiBr2I2 + HBr", "ωB97M-V": 12.1, "PW6B95-D3(BJ)": 8.6, "PBE0-D3(BJ)": 7.6, "r²SCAN-D4": 11.0}, {"member": "SiBr4 + HI → SiBr3I + HBr", "ωB97M-V": 12.7, "PW6B95-D3(BJ)": 9.4, "PBE0-D3(BJ)": 8.4, "r²SCAN-D4": 11.7}, {"member": "SiBrI3 + HI → SiI4 + HBr", "ωB97M-V": 10.8, "PW6B95-D3(BJ)": 6.9, "PBE0-D3(BJ)": 6.1, "r²SCAN-D4": 9.8}, {"member": "TaBr2I3 + HI → TaBrI4 + HBr", "ωB97M-V": 17.2, "PW6B95-D3(BJ)": 11.4, "PBE0-D3(BJ)": 11.7, "r²SCAN-D4": 16.5}, {"member": "TaBr3I2 + HI → TaBr2I3 + HBr", "ωB97M-V": 13.1, "PW6B95-D3(BJ)": 8.3, "PBE0-D3(BJ)": 8.6, "r²SCAN-D4": 12.7}, {"member": "TaBr4I + HI → TaBr3I2 + HBr", "ωB97M-V": 13.2, "PW6B95-D3(BJ)": 8.6, "PBE0-D3(BJ)": 8.8, "r²SCAN-D4": 12.7}, {"member": "TaBr5 + HI → TaBr4I + HBr", "ωB97M-V": 13.3, "PW6B95-D3(BJ)": 8.8, "PBE0-D3(BJ)": 8.9, "r²SCAN-D4": 12.8}, {"member": "TiBr2I2 + HI → TiBrI3 + HBr", "ωB97M-V": 13.1, "PW6B95-D3(BJ)": 8.3, "PBE0-D3(BJ)": 8.5, "r²SCAN-D4": 11.1}, {"member": "TiBr3I + HI → TiBr2I2 + HBr", "note": "Its own record has doubts.", "ωB97M-V": 13.2, "PBE0-D3(BJ)": 8.6, "r²SCAN-D4": 11.1}, {"member": "TiBr4 + HI → TiBr3I + HBr", "note": "Its own record has doubts.", "ωB97M-V": 13.1, "PBE0-D3(BJ)": 8.6, "r²SCAN-D4": 10.9}, {"member": "WBr2I3 + HI → WBrI4 + HBr", "note": "Its own record has doubts.", "ωB97M-V": 7.5, "PW6B95-D3(BJ)": 3.2, "PBE0-D3(BJ)": 3.4, "r²SCAN-D4": 9.4}, {"member": "WBr3I2 + HI → WBr2I3 + HBr", "note": "Its own record has doubts.", "ωB97M-V": 8.9, "PW6B95-D3(BJ)": 3.8, "PBE0-D3(BJ)": 4.2, "r²SCAN-D4": 9.4}, {"member": "WBr4I + HI → WBr3I2 + HBr", "note": "Its own record has doubts.", "ωB97M-V": 4.8, "PW6B95-D3(BJ)": 1.0, "PBE0-D3(BJ)": 1.5, "r²SCAN-D4": 6.6}, {"member": "WBr5 + HI → WBr4I + HBr", "note": "Its own record has doubts.", "ωB97M-V": 3.3, "PW6B95-D3(BJ)": -2.1, "PBE0-D3(BJ)": -1.5, "r²SCAN-D4": 1.5}], "agreement": {"margin": 4.0, "all methods": {"on_each_member's_sign": {"agree": 17, "disagree": 0, "too_close_to_tell": 7}, "on_each_pair's_order": {"agree": 107, "disagree": 0, "too_close_to_tell": 169}}, "PBE0-D3(BJ) against ωB97M-V": {"on_each_member's_sign": {"agree": 18, "disagree": 0, "too_close_to_tell": 6}, "on_each_pair's_order": {"agree": 135, "disagree": 0, "too_close_to_tell": 141}, "mean_difference": -4.19, "mean_absolute_difference_as_percent_of_the_mean_size": 37.5, "mean_absolute_difference_in_changes_between_members_as_percent_of_their_mean_size": 13.5}, "r²SCAN-D4 against ωB97M-V": {"on_each_member's_sign": {"agree": 22, "disagree": 0, "too_close_to_tell": 2}, "on_each_pair's_order": {"agree": 114, "disagree": 0, "too_close_to_tell": 162}, "mean_difference": -0.962, "mean_absolute_difference_as_percent_of_the_mean_size": 11.7, "mean_absolute_difference_in_changes_between_members_as_percent_of_their_mean_size": 24.2}, "PW6B95-D3(BJ) against ωB97M-V": {"on_each_member's_sign": {"agree": 14, "disagree": 0, "too_close_to_tell": 7}, "on_each_pair's_order": {"agree": 112, "disagree": 0, "too_close_to_tell": 98}, "mean_difference": -4.01, "mean_absolute_difference_as_percent_of_the_mean_size": 36.9, "mean_absolute_difference_in_changes_between_members_as_percent_of_their_mean_size": 21.2}}}, {"quantity": "the enthalpy of the fastest path's highest saddle over the free reactants at 298 K, in kJ/mol", "methods_and_checks": ["Single points in def2-TZVPD in PySCF, on ωB97X-D3(BJ) structures (or in a few cases ωB97X-V's) that the learned potential OrbMol-v2 proposed, with harmonic thermal terms. Each is one reaction of free molecules in the gas, which was listed by rule, and the pair may react faster in another way. Against measurements on small molecules, ωB97M-V missed three of our five marks. Its reaction enthalpies are off by 7 kJ/mol on average (8%) in 27 cases with no transition metal, which passed, and by 20 (24%) in 14 with one, which missed. Its 16 rates of abstraction are off threefold on average, which passed. Its 12 other rates are off twentyfold, and their changes between like cases by 106%, which missed. The worst are its only two of transition metals: Ti(NMe2)4 with NH3 is ten million times too slow, for no known reason, and Fe(CO)4 with H2, which changes spin, 20,000 times too fast. Its 20 activation energies are off by 7 kJ/mol (42%), which missed. In that order CCSD(T), which lacks that Ti case, is off by 6%, 16%, elevenfold, eightfold and 21%. Four more cases have no calculated rate. Nearly all the rates are of silanes and germanes, and none is of Mo, W, Ru, Rh or Ir, nor of an exchange between centres, a silylation, an addition to an oxo or a transfer of O."], "members": [{"member": "BBr2I + HI → BBrI2 + HBr", "ωB97M-V": 94.8, "PW6B95-D3(BJ)": 83.2, "PBE0-D3(BJ)": 68.4, "r²SCAN-D4": 73.4}, {"member": "BBr3 + HI → BBr2I + HBr", "ωB97M-V": 96.2, "PW6B95-D3(BJ)": 84.3, "PBE0-D3(BJ)": 69.3, "r²SCAN-D4": 72.9}, {"member": "BBrI2 + HI → BI3 + HBr", "ωB97M-V": 93.3, "PW6B95-D3(BJ)": 82.3, "PBE0-D3(BJ)": 67.7, "r²SCAN-D4": 74.0}, {"member": "MoBr4 + HI → MoBr3I + HBr (MoBr4 as a triplet) (MoBr3I as a triplet)", "ωB97M-V": 55.1, "PW6B95-D3(BJ)": 47.3, "PBE0-D3(BJ)": 42.2, "r²SCAN-D4": 51.9}, {"member": "MoO2Br2 + HI → MoO2BrI + HBr", "ωB97M-V": 61.7, "PW6B95-D3(BJ)": 50.5, "PBE0-D3(BJ)": 41.8, "r²SCAN-D4": 44.0}, {"member": "MoO2BrI + HI → MoO2I2 + HBr", "ωB97M-V": 60.7, "PW6B95-D3(BJ)": 49.6, "PBE0-D3(BJ)": 41.0, "r²SCAN-D4": 44.5}, {"member": "NbBr5 + HI → NbBr4I + HBr", "ωB97M-V": 26.8, "PW6B95-D3(BJ)": 12.1, "PBE0-D3(BJ)": 7.7, "r²SCAN-D4": 13.5}, {"member": "SiBr2I2 + HI → SiBrI3 + HBr", "ωB97M-V": 175.9, "PW6B95-D3(BJ)": 155.8, "PBE0-D3(BJ)": 146.8, "r²SCAN-D4": 152.7}, {"member": "SiBr3I + HI → SiBr2I2 + HBr", "ωB97M-V": 177.8, "PW6B95-D3(BJ)": 158.2, "PBE0-D3(BJ)": 148.6, "r²SCAN-D4": 153.6}, {"member": "SiBr4 + HI → SiBr3I + HBr", "ωB97M-V": 181.5, "PW6B95-D3(BJ)": 161.5, "PBE0-D3(BJ)": 152.7, "r²SCAN-D4": 156.8}, {"member": "SiBrI3 + HI → SiI4 + HBr", "ωB97M-V": 178.5, "PW6B95-D3(BJ)": 157.8, "PBE0-D3(BJ)": 149.0, "r²SCAN-D4": 155.4}, {"member": "TaBr2I3 + HI → TaBrI4 + HBr", "ωB97M-V": 34.0, "PW6B95-D3(BJ)": 16.1, "PBE0-D3(BJ)": 12.4, "r²SCAN-D4": 20.8}, {"member": "TaBr3I2 + HI → TaBr2I3 + HBr", "ωB97M-V": 29.1, "PW6B95-D3(BJ)": 12.4, "PBE0-D3(BJ)": 8.0, "r²SCAN-D4": 14.3}, {"member": "TaBr4I + HI → TaBr3I2 + HBr", "ωB97M-V": 27.4, "PW6B95-D3(BJ)": 12.2, "PBE0-D3(BJ)": 7.4, "r²SCAN-D4": 13.0}, {"member": "TaBr5 + HI → TaBr4I + HBr", "ωB97M-V": 26.0, "PW6B95-D3(BJ)": 12.4, "PBE0-D3(BJ)": 7.1, "r²SCAN-D4": 12.4}, {"member": "TiBr2I2 + HI → TiBrI3 + HBr", "ωB97M-V": 71.6, "PW6B95-D3(BJ)": 51.8, "PBE0-D3(BJ)": 45.1, "r²SCAN-D4": 50.4}, {"member": "TiBr3I + HI → TiBr2I2 + HBr", "note": "Its own record has doubts.", "ωB97M-V": 72.3, "PBE0-D3(BJ)": 46.3, "r²SCAN-D4": 50.7}, {"member": "TiBr4 + HI → TiBr3I + HBr", "note": "Its own record has doubts.", "ωB97M-V": 72.7, "PW6B95-D3(BJ)": 54.6, "PBE0-D3(BJ)": 47.0, "r²SCAN-D4": 50.2}, {"member": "WBr2I3 + HI → WBrI4 + HBr", "note": "Its own record has doubts.", "ωB97M-V": 29.6, "PW6B95-D3(BJ)": 8.6, "PBE0-D3(BJ)": 4.8, "r²SCAN-D4": 10.2}, {"member": "WBr3I2 + HI → WBr2I3 + HBr", "note": "Its own record has doubts.", "ωB97M-V": 25.9, "PW6B95-D3(BJ)": 6.7, "PBE0-D3(BJ)": 2.0, "r²SCAN-D4": 6.8}, {"member": "WBr4I + HI → WBr3I2 + HBr", "note": "Its own record has doubts.", "ωB97M-V": 24.4, "PW6B95-D3(BJ)": 7.5, "PBE0-D3(BJ)": 2.1, "r²SCAN-D4": 7.8}, {"member": "WBr5 + HI → WBr4I + HBr", "note": "Its own record has doubts.", "ωB97M-V": 22.2, "PW6B95-D3(BJ)": 6.0, "PBE0-D3(BJ)": 0.5, "r²SCAN-D4": 5.3}], "agreement": {"margin": 4.0, "all methods": {"on_each_member's_sign": {"agree": 19, "disagree": 0, "too_close_to_tell": 3}, "on_each_pair's_order": {"agree": 184, "disagree": 2, "too_close_to_tell": 45}}, "PBE0-D3(BJ) against ωB97M-V": {"on_each_member's_sign": {"agree": 19, "disagree": 0, "too_close_to_tell": 3}, "on_each_pair's_order": {"agree": 192, "disagree": 0, "too_close_to_tell": 39}, "mean_difference": -23.6, "mean_absolute_difference_as_percent_of_the_mean_size": 31.7, "mean_absolute_difference_in_changes_between_members_as_percent_of_their_mean_size": 8.1}, "r²SCAN-D4 against ωB97M-V": {"on_each_member's_sign": {"agree": 22, "disagree": 0}, "on_each_pair's_order": {"agree": 191, "disagree": 2, "too_close_to_tell": 38}, "mean_difference": -18.3, "mean_absolute_difference_as_percent_of_the_mean_size": 24.6, "mean_absolute_difference_in_changes_between_members_as_percent_of_their_mean_size": 9.2}, "PW6B95-D3(BJ) against ωB97M-V": {"on_each_member's_sign": {"agree": 21, "disagree": 0}, "on_each_pair's_order": {"agree": 168, "disagree": 0, "too_close_to_tell": 42}, "mean_difference": -15.9, "mean_absolute_difference_as_percent_of_the_mean_size": 21.4, "mean_absolute_difference_in_changes_between_members_as_percent_of_their_mean_size": 7.4}}}]}